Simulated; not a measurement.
{"subject": "Diffusion of Si in place of Ni, with one Ni vacancy, along the Σ3 (111)[1-10] symmetric tilt boundary of NiAl (CsCl type)", "series": ["Vacancies, alone or with a guest, diffusing along the Σ3 (111)[1-10] symmetric tilt boundary of NiAl (CsCl type), in which the moving element changes", "Diffusion of Si in place of Ni, with one Ni vacancy, along grain boundaries of NiAl (CsCl type), in which the boundary changes"], "method": "Plane-wave PAW r²SCAN, at a cutoff of 480 eV, with no spin–orbit coupling, zero-point energy, tunnelling or entropy. The periodic cell has 128 sites and one defect, 8.1 Å from its images. Its size is fixed, as are the atoms at its second boundary, 13.6 Å away. The perfect crystal's cell has 128 sites, and meshes that are about as dense. A learned potential proposed the defect's forms and the hops between them, some of several atoms at once, within about 4.5 Å of the boundary. An optimiser of ours then relaxed on r²SCAN's forces the forms that might be lowest, and the forms and saddles of the lowest routes, aiming at 0.03 eV/Å, on 6 k-points and with a Gaussian smearing of 0.25 eV. Those runs had no spin. It passed by those of the host's hops that the potential, corrected by the case's DFT results, put about 0.3 eV or more under their route's top. Hops in which atoms pass from site to site in a ring round the cell, or that take an antisite about half its width from the rest of the defect, were left out. Each relaxed hop was traced from end to end, in steps that move no atom by more than about 1 Å, so a short one may have no points but its ends and its top. No frequencies were calculated. Each energy is a single point on 35 k-points, with a search for lower electronic states, extrapolated from a smearing of 0.15 eV. There the program solves a few k-points and interpolates to the rest, and the search's trials take a coarser mesh. The other methods are such single points on r²SCAN's deciding structures, on 35 k-points, scaled to their own volume of NiAl: PBEsol (360 eV, lengths × 0.9993) and RPBE (360 eV, lengths × 1.0186). Lengths, charges and moments are r²SCAN's. A route is a chain of hops that carries Si on without end, at least partly along the named direction, and its migration barrier is its highest point over that defect's lowest form. A guest and its vacancy or extra atom travel together, within about half the cell's width, so routes on which they part are left out. Of the host's atoms only Ni was sent from site to site, so forms and routes with antisites weren't sought, though any that turned up count. They could raise or lower the barrier. Each migration barrier counts from the lowest state in its own cell, so where the boundary binds the mover it can have a higher one than the crystal and still carry more.", "known_errors": "In random cases without a gap, a second search, twice as hard and on another potential, changed the easiest direction's value by 0.03 eV on average (2% of the mean value), and by over 0.1 eV in 4 of 32, and the other direction's by 0.02 eV on average (1% of the mean value), and by over 0.1 eV in 3 of 32. In tests, mostly of metals' grain boundaries, a new search in a cell of about twice the area changed the easiest direction's value by 0.15 eV on average (8% of the mean value), and by over 0.1 eV in 7 of 12, and the other direction's by 0.13 eV on average (6% of the mean value), and by over 0.1 eV in 3 of 11. One ordered boundary or interface at 0 K isn't a real one, which is more disordered and has many routes. ", "lab_check": "Too few measurements could be compared to pass or fail our migration barriers in conducting compounds. The mean error of r²SCAN was 1.56 eV for 3 loosely measured activation energies of guests in films of TiN (205% of their size, with all of ours too high). Such measurements disagree widely, and a film may have open gaps between its grains.", "clean_boundary": {"method": "r²SCAN", "crystal": "CsCl type", "sigma": 3, "disorientation_deg": 60.0, "energy_J_m2": 0.834, "excess_volume_A": 0.34, "roomiest_hole_radius_A": 1.94, "roomiest_hole_radius_in_the_bulk_A": 1.6, "repeat_in_coincidence_cells": 1, "found_by": "A search of 665 trials on interatomic potentials, ranked by the learned PET-MAD, varied the grains' slide, the boundary's number of atoms and its repeat, at the crystal's composition. r²SCAN relaxed the lowest candidates, and this is the lowest of those that ended soundly, or the simplest that ties with it."}, "doubts": ["At the boundary a lone Ni vacancy's lowest route passes through antisites in r²SCAN. Those weren't sought systematically beside the guest, so the guest's barrier may be too high, and its values don't compare with that vacancy's.", "Some of these results are doubtful; see the notes after them."], "in_the_perfect_crystal": [{"defect": "Si in place of Ni, with one Ni vacancy", "searched": {"PET-MAD": {"starts": 20, "forms": 7, "paths": 30}, "r²SCAN": {"forms": 6, "paths": 3, "further_tops_looked_at": 1}}, "forms": [{"form": "A", "Si": {"neighbours_A": {"Ni": [2.33, 2.38, 2.38, 2.41, 2.41, 2.44], "Al": [2.57, 2.73, 2.73, 2.86, 2.92]}, "next_atom_beyond_those_A": 3.11, "Voronoi_volume_A3": 12.3, "from_the_nearest_Ni_site_A": 2.32}, "antisites": ["Al on Ni, 4.0 Å from the empty site", "Si on Al, 2.5 Å from the empty site"], "element_of_the_empty_site": "Ni", "emptiest_Ni_site_before_it_was_emptied": {"neighbours_A": {"Al": [2.48, 2.48, 2.48, 2.48, 2.48, 2.48, 2.48, 2.48], "Ni": [2.86, 2.86, 2.86, 2.86, 2.86, 2.86]}, "next_atom_beyond_those_A": 4.05, "Voronoi_volume_A3": 11.7}, "nearest_atom_to_that_site_now_A": 0.08, "Si_to_that_A": 2.65, "host_atoms_well_off_their_sites": 1, "over_the_lowest_form_eV": {"r²SCAN": 0.0}}, {"form": "B", "Si": {"neighbours_A": {"Al": [2.56, 2.56, 2.57, 2.57, 2.58, 2.58, 2.6, 2.6], "Ni": [2.77, 2.77, 2.78, 2.8, 2.9, 2.9]}, "next_atom_beyond_those_A": 4.0, "Voronoi_volume_A3": 12.6, "from_the_nearest_Ni_site_A": 0.06, "Bader_charge_e": -1.73}, "emptiest_Ni_site_before_it_was_emptied": {"neighbours_A": {"Al": [2.48, 2.48, 2.48, 2.48, 2.48, 2.48, 2.48, 2.48], "Ni": [2.86, 2.86, 2.86, 2.86, 2.86, 2.86]}, "next_atom_beyond_those_A": 4.05, "Voronoi_volume_A3": 11.7}, "nearest_atom_to_that_site_now_A": 2.36, "Si_to_that_A": 3.99, "over_the_lowest_form_eV": {"r²SCAN": 0.19}}, {"form": "C", "Si": {"neighbours_A": {"Ni": [2.32, 2.38, 2.38, 2.38, 2.38, 2.39], "Al": [2.61, 2.75, 2.82, 2.82]}, "next_atom_beyond_those_A": 2.98, "Voronoi_volume_A3": 12.3, "from_the_nearest_Ni_site_A": 2.34, "Bader_charge_e": -0.17}, "antisites": ["Al on Ni, 2.9 Å from the empty site", "Si on Al, 2.5 Å from the empty site"], "element_of_the_empty_site": "Ni", "emptiest_Ni_site_before_it_was_emptied": {"neighbours_A": {"Al": [2.48, 2.48, 2.48, 2.48, 2.48, 2.48, 2.48, 2.48], "Ni": [2.86, 2.86, 2.86, 2.86, 2.86, 2.86]}, "next_atom_beyond_those_A": 4.05, "Voronoi_volume_A3": 11.7}, "nearest_atom_to_that_site_now_A": 0.06, "Si_to_that_A": 2.63, "host_atoms_well_off_their_sites": 1, "over_the_lowest_form_eV": {"r²SCAN": 0.25}}], "main_hops": [{"hop": 1, "between_forms": ["B", "A"], "atoms_that_move_A": [["Si", 2.31], ["Al", 2.29]], "Si_at_the_top": {"neighbours_A": {"Ni": [2.33, 2.43, 2.43, 2.95, 2.98], "Al": [2.46, 2.46, 2.46, 2.57, 2.8, 2.91, 2.91]}, "next_atom_beyond_those_A": 3.35, "Voronoi_volume_A3": 12.9}, "top_over_its_two_ends_eV": {"r²SCAN": [0.95, 1.14]}, "top_over_the_lowest_form_eV": {"r²SCAN": 1.14}}, {"hop": 2, "between_forms": ["A", "C"], "atoms_that_move_A": [["Ni", 2.85]], "Ni_at_the_top": {"neighbours_A": {"Si": [2.08], "Al": [2.26, 2.3, 2.5], "Ni": [2.71]}, "next_atom_beyond_those_A": 2.74, "Voronoi_volume_A3": 14.8}, "top_over_its_two_ends_eV": {"r²SCAN": [2.18, 1.92]}, "top_over_the_lowest_form_eV": {"r²SCAN": 2.18}}], "lowest_route_in_any_direction": {"hops_in_a_repeat": 14, "repeat_A": 5.73, "highest_hop": 2, "migration_barrier_eV": {"r²SCAN": 2.18, "PBEsol": 2.05, "RPBE": 1.81}}}], "at_the_boundary": [{"defect": "Si in place of Ni, with one Ni vacancy", "searched": {"PET-MAD": {"starts": 52, "forms": 66, "paths": 458}, "r²SCAN": {"forms": 17, "paths": 12, "further_tops_looked_at": 13}}, "forms": [{"form": "A", "Si": {"height_A": 1.06, "neighbours_A": {"Ni": [2.2, 2.59, 2.63, 2.63], "Al": [2.53, 2.57, 2.57, 2.58, 2.74, 2.74, 2.75]}, "next_atom_beyond_those_A": 3.67, "Voronoi_volume_A3": 12.8, "from_the_nearest_Ni_site_A": 0.12, "Bader_charge_e": -1.29}, "emptiest_Ni_site_before_it_was_emptied": {"height_A": 4.29, "neighbours_A": {"Al": [2.46, 2.46, 2.46, 2.48, 2.48, 2.48, 2.49, 2.53], "Ni": [2.88, 2.88, 2.88, 2.9, 2.9, 2.9]}, "next_atom_beyond_those_A": 3.89, "Voronoi_volume_A3": 11.8}, "nearest_atom_to_that_site_now_A": 2.39, "Si_to_that_A": 5.84, "over_the_lowest_form_eV": {"r²SCAN": 0.0}}, {"form": "B", "Si": {"height_A": 1.11, "neighbours_A": {"Ni": [2.2, 2.59, 2.62, 2.62], "Al": [2.52, 2.56, 2.56, 2.59, 2.75, 2.75, 2.76]}, "next_atom_beyond_those_A": 3.7, "Voronoi_volume_A3": 12.8, "from_the_nearest_Ni_site_A": 0.07, "Bader_charge_e": -1.29}, "emptiest_Ni_site_before_it_was_emptied": {"height_A": 4.29, "neighbours_A": {"Al": [2.46, 2.46, 2.46, 2.48, 2.48, 2.48, 2.49, 2.53], "Ni": [2.88, 2.88, 2.88, 2.9, 2.9, 2.9]}, "next_atom_beyond_those_A": 3.89, "Voronoi_volume_A3": 11.8}, "nearest_atom_to_that_site_now_A": 2.32, "Si_to_that_A": 3.94, "over_the_lowest_form_eV": {"r²SCAN": 0.03}}, {"form": "C", "Si": {"height_A": 1.1, "neighbours_A": {"Ni": [2.2, 2.62, 2.62, 2.62], "Al": [2.52, 2.57, 2.57, 2.57, 2.74, 2.74, 2.74]}, "next_atom_beyond_those_A": 3.7, "Voronoi_volume_A3": 12.8, "from_the_nearest_Ni_site_A": 0.08, "Bader_charge_e": -1.35}, "emptiest_Ni_site_before_it_was_emptied": {"height_A": 4.29, "neighbours_A": {"Al": [2.46, 2.46, 2.46, 2.48, 2.48, 2.48, 2.49, 2.53], "Ni": [2.88, 2.88, 2.88, 2.9, 2.9, 2.9]}, "next_atom_beyond_those_A": 3.89, "Voronoi_volume_A3": 11.8}, "nearest_atom_to_that_site_now_A": 2.39, "Si_to_that_A": 5.66, "over_the_lowest_form_eV": {"r²SCAN": 0.07}}, {"form": "D", "Si": {"height_A": 2.15, "neighbours_A": {"Ni": [2.26, 2.34, 2.34, 2.35, 2.35]}, "next_atom_beyond_those_A": 2.59, "Voronoi_volume_A3": 13.4, "from_the_nearest_Ni_site_A": 2.15}, "antisites": ["Al on Ni, 3.9 Å from the empty site", "Si on Al, 2.5 Å from the empty site"], "element_of_the_empty_site": "Ni", "emptiest_Ni_site_before_it_was_emptied": {"height_A": 1.18, "neighbours_A": {"Al": [2.34, 2.41, 2.41, 2.41, 2.62, 2.62, 2.62], "Ni": [2.36, 2.72, 2.72, 2.72]}, "next_atom_beyond_those_A": 3.76, "Voronoi_volume_A3": 11.8}, "nearest_atom_to_that_site_now_A": 0.14, "Si_to_that_A": 2.64, "host_atoms_well_off_their_sites": 1, "over_the_lowest_form_eV": {"r²SCAN": 0.18}}, {"form": "E", "Si": {"height_A": 2.04, "neighbours_A": {"Ni": [2.27, 2.31, 2.32, 2.34, 2.39], "Al": [2.54, 2.69, 2.74]}, "next_atom_beyond_those_A": 2.94, "Voronoi_volume_A3": 13.5, "from_the_nearest_Ni_site_A": 2.25}, "antisites": ["Al on Ni, 4.0 Å from the empty site", "Si on Al, 2.4 Å from the empty site"], "element_of_the_empty_site": "Ni", "emptiest_Ni_site_before_it_was_emptied": {"height_A": 1.18, "neighbours_A": {"Al": [2.34, 2.41, 2.41, 2.41, 2.62, 2.62, 2.62], "Ni": [2.36, 2.72, 2.72, 2.72]}, "next_atom_beyond_those_A": 3.76, "Voronoi_volume_A3": 11.8}, "nearest_atom_to_that_site_now_A": 0.16, "Si_to_that_A": 2.6, "host_atoms_well_off_their_sites": 1, "over_the_lowest_form_eV": {"r²SCAN": 0.76}}, {"form": "F", "Si": {"height_A": 2.0, "neighbours_A": {"Ni": [2.29, 2.3, 2.34, 2.36, 2.38], "Al": [2.58, 2.74, 2.81]}, "next_atom_beyond_those_A": 2.93, "Voronoi_volume_A3": 13.6, "from_the_nearest_Ni_site_A": 2.29}, "antisites": ["Al on Ni, 2.7 Å from the empty site", "Si on Al, 2.5 Å from the empty site"], "element_of_the_empty_site": "Ni", "emptiest_Ni_site_before_it_was_emptied": {"height_A": 2.58, "neighbours_A": {"Al": [2.48, 2.48, 2.48, 2.52, 2.52, 2.52, 2.53, 2.58], "Ni": [2.72, 2.72, 2.72, 2.9, 2.9, 2.9]}, "next_atom_beyond_those_A": 4.05, "Voronoi_volume_A3": 11.9}, "nearest_atom_to_that_site_now_A": 2.4, "Si_to_that_A": 2.43, "host_atoms_well_off_their_sites": 1, "over_the_lowest_form_eV": {"r²SCAN": 0.81}}, {"form": "G", "Si": {"height_A": 0.45, "neighbours_A": {"Ni": [2.23, 2.29, 2.29, 2.67, 2.72, 2.73], "Al": [2.52, 2.55, 2.57, 2.67, 2.67]}, "next_atom_beyond_those_A": 3.29, "Voronoi_volume_A3": 11.7, "from_the_nearest_Ni_site_A": 2.39}, "antisites": ["Al on Ni, 4.9 Å from the empty site"], "atoms_between_sites": ["Ni", "Si"], "element_of_the_empty_site": "Ni", "emptiest_Ni_site_before_it_was_emptied": {"height_A": 2.58, "neighbours_A": {"Al": [2.48, 2.48, 2.48, 2.52, 2.52, 2.52, 2.53, 2.58], "Ni": [2.72, 2.72, 2.72, 2.9, 2.9, 2.9]}, "next_atom_beyond_those_A": 4.05, "Voronoi_volume_A3": 11.9}, "nearest_atom_to_that_site_now_A": 2.09, "Si_to_that_A": 3.07, "host_atoms_well_off_their_sites": 2, "over_the_lowest_form_eV": {"r²SCAN": 1.52}}], "main_hops": [{"hop": 1, "between_forms": ["D", "G"], "atoms_that_move_A": [["Ni", 2.33], ["Si", 1.7]], "Si_at_the_top": {"height_A": 0.8, "neighbours_A": {"Ni": [2.2, 2.31, 2.31, 2.8, 2.8, 2.8], "Al": [2.5, 2.65, 2.65, 2.66, 2.73]}, "next_atom_beyond_those_A": 3.12, "Voronoi_volume_A3": 12.1}, "top_over_its_two_ends_eV": {"r²SCAN": [1.97, 0.63]}, "top_over_the_lowest_form_eV": {"r²SCAN": 2.15}}, {"hop": 2, "between_forms": ["F", "D"], "atoms_that_move_A": [["Ni", 2.95]], "Ni_at_the_top": {"height_A": 2.72, "neighbours_A": {"Si": [2.15], "Al": [2.29, 2.35, 2.45, 2.69], "Ni": [2.55, 2.77]}, "next_atom_beyond_those_A": 2.91, "Voronoi_volume_A3": 14.5, "Bader_charge_e": -1.71}, "top_over_its_two_ends_eV": {"r²SCAN": [1.37, 2.0]}, "top_over_the_lowest_form_eV": {"r²SCAN": 2.19}}, {"hop": 3, "between_forms": ["E", "F"], "atoms_that_move_A": [["Ni", 2.6]], "Ni_at_the_top": {"height_A": 1.42, "neighbours_A": {"Si": [2.15], "Al": [2.24, 2.37, 2.47, 2.61], "Ni": [2.69]}, "next_atom_beyond_those_A": 3.2, "Voronoi_volume_A3": 14.9}, "top_over_its_two_ends_eV": {"r²SCAN": [1.44, 1.39]}, "top_over_the_lowest_form_eV": {"r²SCAN": 2.2}}, {"hop": 4, "between_forms": ["E", "one that isn't listed"], "atoms_that_move_A": [["Al", 2.22]], "Al_at_the_top": {"height_A": 0.5, "neighbours_A": {"Si": [2.27], "Ni": [2.34, 2.59, 2.63], "Al": [2.49, 2.55, 2.55]}, "next_atom_beyond_those_A": 2.95, "Voronoi_volume_A3": 14.3, "Bader_charge_e": 1.13}, "top_over_the_lowest_form_eV": {"r²SCAN": 2.2}}], "lowest_route_along_[1-10]": {"hops_in_a_repeat": 20, "repeat_A": {"[1-10]": 2.03, "[11-2]": 3.51}, "highest_hop": 4, "migration_barrier_eV": {"r²SCAN": 2.2, "PBEsol": 2.16, "RPBE": 1.93}}, "lowest_route_along_[11-2]": {"hops_in_a_repeat": 20, "repeat_A": {"[1-10]": 2.03, "[11-2]": 3.51}, "highest_hop": 4, "migration_barrier_eV": {"r²SCAN": 2.2, "PBEsol": 2.16, "RPBE": 1.93}}}], "result": {"in the perfect crystal": {"migration_barrier_eV": {"r²SCAN": 2.18, "PBEsol": 2.05, "RPBE": 1.81}}, "along [1-10]": {"migration_barrier_eV": {"r²SCAN": 2.2, "PBEsol": 2.16, "RPBE": 1.93}}, "along [11-2]": {"migration_barrier_eV": {"r²SCAN": 2.2, "PBEsol": 2.16, "RPBE": 1.93}}, "segregation_energy_eV_negative_if_bound": {"r²SCAN": -1.29, "PBEsol": -1.26, "RPBE": -1.24}, "easiest_top_over_the_lowest_state_in_the_perfect_crystal_eV": {"r²SCAN": 0.92, "PBEsol": 0.9, "RPBE": 0.69}, "easiest_direction_less_the_perfect_crystal_eV": {"r²SCAN": 0.03, "PBEsol": 0.11, "RPBE": 0.12}, "agreement": "In PBEsol and RPBE the migration barrier is higher along the boundary. In r²SCAN the difference is within 0.05 eV of zero. They span 0.09 eV, or 75% of the largest.", "with_the_segregation_energy_counted": {"about": "That difference plus the segregation energy is the change in the activation energy of the flux that this defect carries, while it's dilute and in equilibrium with the perfect crystal. A strongly bound one soon fills its sites, and then gains less. Another defect may carry more.", "easiest_direction_less_the_perfect_crystal_eV": {"r²SCAN": -1.26, "PBEsol": -1.15, "RPBE": -1.12}, "agreement": "The methods agree on the sign. In r²SCAN, PBEsol and RPBE that flux has a lower activation energy along the boundary. They span 0.14 eV, or 11% of the largest."}, "log10_rates": {"about": "The common logarithm of (kT/h) exp(−E/kT), per second, with that migration barrier as E. The prefactor is assumed, and entropies and correlation are left out, so it may be off by a few powers of ten. It's for a defect that is already there.", "at_100_C": {"easiest direction": {"r²SCAN": -16.8, "PBEsol": -16.3, "RPBE": -13.2, "spread": 3.6}, "perfect crystal": {"r²SCAN": -16.6, "PBEsol": -14.8, "RPBE": -11.6, "spread": 5.0}}, "at_400_C": {"easiest direction": {"r²SCAN": -3.3, "PBEsol": -3.0, "RPBE": -1.3, "spread": 2.0}, "perfect crystal": {"r²SCAN": -3.2, "PBEsol": -2.2, "RPBE": -0.4, "spread": 2.8}}}}, "structures": {"of": "Si in place of Ni, with one Ni vacancy, at the boundary, relaxed in r²SCAN", "cell_A": [[8.0999, 0.0, 0.0], [4.05, 7.0148, 0.0], [0.0, 0.0, 27.1272]], "boundary_at_z_A": 13.56, "symbols": "Al Al Al Al Al Al Al Al Al Al Al Al Ni Ni Ni Ni Ni Ni Ni Ni Al Al Al Al Al Al Al Al Al Al Al Al Al Al Al Al Al Al Al Al Al Al Al Al Al Al Al Al Al Al Al Al Al Al Al Al Al Al Al Al Al Al Al Al Al Al Al Al Al Al Al Al Ni Ni Ni Ni Ni Ni Ni Ni Ni Ni Ni Ni Ni Ni Ni Ni Ni Ni Ni Ni Ni Ni Ni Ni Ni Ni Ni Ni Ni Ni Ni Ni Ni Ni Ni Ni Ni Ni Ni Ni Ni Ni Ni Ni Ni Ni Ni Ni Ni Ni Ni Ni Ni Ni Si", "lowest_form_A": [[1.01, 0.58, 0.0], [3.04, 1.75, 1.76], [3.04, 1.75, 25.37], [3.04, 4.09, 0.0], [5.06, 5.26, 1.76], [5.06, 5.26, 25.37], [5.06, 0.58, 0.0], [7.09, 1.75, 1.76], [7.09, 1.75, 25.37], [7.09, 4.09, 0.0], [9.11, 5.26, 1.76], [9.11, 5.26, 25.37], [5.06, 2.92, 1.18], [5.06, 2.92, 25.95], [7.09, 6.43, 1.18], [7.09, 6.43, 25.95], [9.11, 2.92, 1.18], [9.11, 2.92, 25.95], [11.14, 6.43, 1.18], [11.14, 6.43, 25.95], [5.06, 2.92, 3.52], [1.01, 0.58, 5.1], [3.04, 1.75, 6.83], [5.04, 2.91, 8.45], [1.06, 0.61, 10.01], [3.04, 1.76, 11.69], [5.07, 2.93, 13.54], [3.16, 1.82, 15.36], [1.02, 0.59, 17.16], [5.07, 2.93, 18.69], [3.05, 1.76, 20.35], [1.02, 0.59, 22.02], [5.07, 2.92, 23.6], [7.09, 6.43, 3.52], [3.04, 4.1, 5.1], [5.07, 5.26, 6.77], [7.08, 6.47, 8.45], [3.04, 4.04, 9.98], [5.06, 5.26, 11.79], [7.23, 6.36, 13.5], [5.08, 5.14, 15.38], [3.01, 4.12, 17.08], [7.09, 6.44, 18.66], [5.07, 5.26, 20.35], [3.05, 4.09, 22.02], [7.09, 6.43, 23.6], [9.11, 2.92, 3.52], [5.07, 0.58, 5.1], [7.09, 1.77, 6.77], [9.14, 2.9, 8.45], [5.01, 0.61, 9.99], [7.09, 1.75, 11.79], [9.12, 3.08, 13.5], [6.99, 1.82, 15.38], [5.08, 0.55, 17.08], [9.12, 2.92, 18.66], [7.09, 1.76, 20.35], [5.07, 0.59, 22.02], [9.12, 2.92, 23.6], [11.14, 6.43, 3.52], [7.09, 4.09, 5.11], [9.1, 5.26, 6.75], [11.14, 6.43, 8.45], [7.09, 4.1, 10.01], [9.12, 5.27, 11.68], [11.01, 6.35, 13.47], [9.13, 5.27, 15.45], [7.13, 4.12, 17.09], [11.15, 6.44, 18.66], [9.12, 5.27, 20.4], [7.09, 4.09, 22.02], [11.14, 6.43, 23.6], [1.01, 0.58, 2.58], [3.04, 1.75, 4.3], [5.05, 2.92, 5.98], [0.99, 0.57, 7.56], [5.1, 2.94, 10.96], [1.03, 0.6, 12.43], [5.07, 2.93, 16.22], [3.05, 1.76, 17.85], [1.02, 0.59, 19.57], [5.07, 2.93, 21.14], [3.04, 1.76, 22.84], [1.01, 0.58, 24.55], [3.04, 4.09, 2.58], [5.06, 5.26, 4.28], [7.09, 6.45, 5.98], [3.04, 4.12, 7.56], [5.06, 5.26, 9.27], [7.07, 6.41, 10.98], [3.04, 4.07, 12.32], [3.04, 4.11, 14.71], [7.0, 6.5, 16.01], [5.07, 5.26, 17.87], [3.03, 4.11, 19.53], [7.09, 6.44, 21.15], [5.07, 5.26, 22.84], [3.04, 4.09, 24.55], [5.06, 0.58, 2.58], [7.09, 1.75, 4.28], [9.13, 2.91, 5.98], [5.09, 0.57, 7.56], [7.09, 1.75, 9.27], [9.09, 2.92, 10.98], [5.05, 0.6, 12.32], [5.08, 0.57, 14.71], [9.13, 2.82, 16.01], [7.09, 1.76, 17.87], [5.07, 0.57, 19.53], [9.12, 2.92, 21.15], [7.09, 1.76, 22.84], [5.06, 0.58, 24.55], [7.09, 4.09, 2.58], [9.11, 5.26, 4.28], [11.14, 6.43, 5.99], [7.09, 4.09, 7.58], [9.11, 5.26, 9.2], [11.16, 6.44, 10.95], [7.09, 4.1, 12.35], [7.12, 4.11, 14.74], [11.25, 6.5, 15.98], [9.12, 5.26, 18.0], [7.11, 4.1, 19.54], [11.15, 6.44, 21.15], [9.12, 5.26, 22.85], [7.09, 4.09, 24.55], [1.02, 0.59, 14.62]], "top_of_the_easiest_route_A": [[1.01, 0.58, 0.0], [3.04, 1.75, 1.76], [3.04, 1.75, 25.37], [3.04, 4.09, 0.0], [5.06, 5.26, 1.76], [5.06, 5.26, 25.37], [5.06, 0.58, 0.0], [7.09, 1.75, 1.76], [7.09, 1.75, 25.37], [7.09, 4.09, 0.0], [9.11, 5.26, 1.76], [9.11, 5.26, 25.37], [5.06, 2.92, 1.18], [5.06, 2.92, 25.95], [7.09, 6.43, 1.18], [7.09, 6.43, 25.95], [9.11, 2.92, 1.18], [9.11, 2.92, 25.95], [11.14, 6.43, 1.18], [11.14, 6.43, 25.95], [5.08, 2.92, 3.52], [1.02, 0.55, 5.1], [3.05, 1.72, 6.59], [5.15, 2.93, 8.45], [0.99, 0.51, 10.1], [2.92, 2.4, 13.06], [5.32, 2.97, 13.68], [3.0, 1.82, 15.54], [0.97, 0.65, 17.05], [5.04, 2.98, 18.7], [3.02, 1.79, 20.38], [1.0, 0.61, 22.02], [5.05, 2.94, 23.61], [7.1, 6.41, 3.53], [3.06, 4.08, 5.1], [5.1, 5.23, 6.82], [7.1, 6.37, 8.48], [3.04, 4.02, 10.11], [4.93, 5.28, 11.97], [7.09, 6.43, 13.6], [4.99, 5.39, 15.25], [3.0, 4.16, 17.07], [7.05, 6.48, 18.7], [5.04, 5.3, 20.34], [3.03, 4.12, 22.02], [7.08, 6.45, 23.61], [9.11, 2.92, 3.51], [5.09, 0.56, 5.09], [7.12, 1.72, 6.77], [9.15, 2.87, 8.47], [5.12, 0.53, 9.96], [7.08, 1.71, 11.79], [8.71, 3.08, 13.73], [7.05, 1.79, 15.45], [5.04, 0.64, 17.11], [9.09, 2.97, 18.72], [7.07, 1.79, 20.38], [5.05, 0.62, 22.02], [9.1, 2.94, 23.61], [11.15, 6.42, 3.53], [7.1, 4.08, 5.12], [9.14, 5.23, 6.79], [11.18, 6.36, 8.46], [7.15, 3.98, 10.07], [9.14, 5.24, 11.86], [11.0, 6.57, 13.59], [9.09, 5.35, 15.36], [7.06, 4.15, 17.18], [11.12, 6.47, 18.68], [9.1, 5.3, 20.37], [7.07, 4.12, 22.04], [11.13, 6.45, 23.61], [1.01, 0.58, 2.58], [3.04, 1.74, 4.2], [5.11, 2.91, 5.97], [1.04, 0.56, 7.58], [3.14, 1.77, 8.86], [5.04, 2.92, 11.03], [1.02, 0.74, 14.59], [5.04, 3.03, 16.2], [3.0, 1.81, 17.92], [0.98, 0.63, 19.54], [5.05, 2.97, 21.16], [3.02, 1.78, 22.85], [1.01, 0.59, 24.55], [3.04, 4.09, 2.58], [5.08, 5.24, 4.3], [7.11, 6.38, 5.99], [3.07, 4.05, 7.57], [5.08, 5.19, 9.46], [7.06, 6.24, 11.01], [3.0, 4.16, 14.62], [7.03, 6.49, 16.18], [5.02, 5.33, 17.8], [3.01, 4.14, 19.55], [7.07, 6.46, 21.16], [5.05, 5.29, 22.84], [3.04, 4.1, 24.55], [5.07, 0.58, 2.58], [7.1, 1.74, 4.28], [9.12, 2.91, 5.94], [5.09, 0.56, 7.54], [7.15, 1.68, 9.26], [9.21, 2.82, 11.25], [4.8, 0.72, 12.34], [4.99, 0.7, 14.76], [9.06, 3.01, 16.21], [7.07, 1.8, 17.93], [5.04, 0.63, 19.55], [9.1, 2.96, 21.18], [7.08, 1.78, 22.85], [5.06, 0.59, 24.54], [7.09, 4.09, 2.57], [9.13, 5.24, 4.29], [11.16, 6.39, 6.02], [7.16, 4.04, 7.62], [9.15, 5.19, 9.32], [11.08, 6.41, 11.0], [7.03, 4.11, 12.4], [7.02, 4.21, 14.88], [11.11, 6.47, 16.13], [9.09, 5.31, 17.9], [7.07, 4.14, 19.59], [11.12, 6.46, 21.16], [9.11, 5.28, 22.85], [7.08, 4.1, 24.56], [3.06, 1.49, 10.99]]}, "notes_on_the_results": {"doubts": ["For Si in place of Ni, with one Ni vacancy, at the boundary: its route along [1-10] passes a form with an atom on another element's site, and such routes weren't sought systematically.", "For Si in place of Ni, with one Ni vacancy, at the boundary: its route along [11-2] passes a form with an atom on another element's site, and such routes weren't sought systematically.", "For Si in place of Ni, with one Ni vacancy, in the perfect crystal: its lowest form has an atom on another element's site, and might come apart. Such forms weren't sought systematically, so other cells may have one that was missed. In r²SCAN, at the relaxations' settings, it lies 0.13 eV under the lowest relaxed form with none, from which its barriers would be that much lower.", "For Si in place of Ni, with one Ni vacancy, in the perfect crystal: its route in any direction passes a form with an atom on another element's site, and such routes weren't sought systematically."]}, "run_times": ["search for forms and paths on the learned potential PET-MAD, 2 runs (127 atoms): 34 to 1,665 s each on 16 vCPUs (AMD EPYC 9755, Intel Xeon).", "r²SCAN relaxations of forms, paths and saddles in the DFT code, 41 runs (127 atoms): 132 to 1,361 s each on 8 vCPUs (AMD EPYC, Intel Xeon).", "search for forms and paths on the learned potential PET-MAD, 16 runs (127 atoms): 2 to 1,457 s each on 8 vCPUs (AMD EPYC, AMD EPYC 9755, Intel Xeon).", "r²SCAN single point, with a search for lower electronic states, in the DFT code, 13 runs (127 atoms): 32 to 58 s each on one H100.", "PBEsol stresses of the perfect crystal, for its lattice, in the DFT code (2 atoms): 5 s on 16 vCPUs (AMD EPYC).", "PBEsol single point, with a search for lower electronic states, in the DFT code, 5 runs (127 atoms): 19 to 23 s each on one H100.", "RPBE stresses of the perfect crystal, for its lattice, in the DFT code (2 atoms): 7 s on 16 vCPUs (AMD EPYC).", "RPBE single point, with a search for lower electronic states, in the DFT code, 6 runs (127 to 128 atoms): 18 to 28 s each on one H100.", "r²SCAN single point, with a search for lower electronic states, in the DFT code, 2 runs (128 atoms): 32 to 71 s each on one H200.", "PBEsol single point, with a search for lower electronic states, in the DFT code, 2 runs (128 atoms): 18 to 24 s each on one H200.", "RPBE single point, with a search for lower electronic states, in the DFT code (128 atoms): 21 s on one H200.", "r²SCAN relaxations of forms, paths and saddles in the DFT code, 5 runs (127 atoms): 9 to 17 s each on one H100.", "force constants on the learned potential PET-MAD, from which DFT's optimiser starts, 3 runs (127 atoms): 29 to 68 s each on 8 vCPUs (AMD EPYC 9755).", "r²SCAN single point, with a search for lower electronic states, in the DFT code, 3 runs (127 atoms): 204 to 455 s each on 16 vCPUs (AMD EPYC, Intel Xeon).", "PBEsol single point, with a search for lower electronic states, in the DFT code (127 atoms): 64 s on 16 vCPUs (AMD EPYC).", "RPBE single point, with a search for lower electronic states, in the DFT code (127 atoms): 53 s on 16 vCPUs (AMD EPYC)."]}